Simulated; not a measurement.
{"material": "amorphous Al₆₅Si₂₃La₁₂ oxide", "family": "silicate, aluminate and oxynitride glasses", "design": {"Al": 65, "Mg": 0, "Sr": 0, "La": 12, "Y": 0, "Sc": 0, "Ta": 0, "Ti": 0, "nitrogen": 0}, "nominal_atomic_percent": {"Al": 24.86, "Si": 8.79, "La": 4.59, "O": 61.76}, "method": "One small cell of this glass, which a learned potential quenched from the melt. r²SCAN in the DFT code relaxed the atoms without spin, in a cell whose volume the potential had set, and HSE06 was run on the result. A gap lies between a cell's highest filled and lowest empty levels at Γ, so tail and defect states count. The formation energy is from the elements' crystals and O₂ and N₂ molecules, with no correction. The quench is many orders of magnitude faster than any real melt's, and the glass has no hydrogen or pores, so a deposited film may be denser or lighter. This composition may crystallise or unmix when it is really melted.", "check_against_measurements": "None of these values has been checked against measurements.", "atoms_in_the_cell": {"Al": 20, "La": 4, "O": 50, "Si": 7}, "shows_crystalline_order": false, "formation_energy_ev_per_atom": -3.161, "r2scan_gap_ev": 4.204, "hse06_gap_ev": 5.35, "relaxation": {"converged": true, "steps": 5, "energy_change_ev": -0.074, "largest_force_left_ev_per_angstrom": 0.056}, "structure_from_the_learned_potential": {"cubic_cell_side_angstrom": 10.159, "positions_angstrom": {"Al": [[4.127, 8.605, 7.392], [7.147, 8.959, 1.576], [9.589, 9.023, 7.64], [5.513, 6.396, 2.389], [6.879, 7.461, 7.158], [6.807, 6.077, 10.036], [6.012, 9.126, 4.551], [4.326, 9.5, 10.124], [4.499, 3.599, 5.515], [2.185, 7.356, 8.91], [8.724, 9.805, 4.584], [9.344, 1.954, 8.681], [0.798, 1.07, 3.649], [7.051, 4.85, 5.29], [2.605, 4.622, 2.703], [0.535, 2.887, 1.146], [4.457, 5.515, 7.541], [9.546, 6.848, 5.572], [5.889, 3.551, 3.265], [0.556, 8.12, 3.022]], "La": [[3.888, 1.414, 2.091], [9.09, 5.413, 2.188], [6.64, 0.754, 7.523], [2.332, 1.296, 8.326]], "O": [[6.51, 5.24, 3.401], [3.109, 4.521, 6.371], [7.825, 6.424, 5.993], [1.697, 4.718, 4.194], [6.111, 6.425, 8.392], [5.57, 8.28, 6.187], [6.271, 3.145, 4.915], [7.796, 1.932, 9.614], [0.56, 2.585, 9.565], [5.213, 9.462, 8.522], [10.114, 0.468, 8.09], [5.499, 5.009, 6.205], [1.348, 1.697, 2.121], [0.976, 4.459, 1.783], [0.348, 7.955, 8.874], [8.597, 9.097, 0.53], [4.145, 1.969, 6.284], [2.884, 8.96, 8.988], [4.743, 0.225, 4.31], [5.03, 7.879, 3.448], [6.323, 2.575, 1.869], [0.319, 7.51, 1.377], [5.751, 9.851, 1.032], [3.176, 9.792, 6.472], [8.961, 2.884, 1.622], [4.208, 4.331, 8.832], [6.844, 7.174, 1.465], [7.374, 4.427, 0.355], [9.708, 6.924, 3.837], [8.623, 2.485, 7.129], [7.264, 0.023, 5.518], [3.58, 6.192, 2.607], [3.47, 8.773, 1.452], [10.108, 9.709, 3.423], [2.342, 1.142, 4.444], [8.702, 4.135, 4.987], [5.14, 5.719, 0.698], [9.591, 1.541, 4.758], [2.579, 6.057, 9.983], [4.118, 3.574, 3.66], [3.643, 1.041, 10.07], [0.705, 5.967, 6.336], [7.44, 9.146, 3.36], [0.774, 3.299, 6.23], [3.415, 6.977, 7.563], [2.182, 8.189, 3.636], [8.616, 6.503, 9.975], [9.627, 8.65, 5.887], [3.393, 3.851, 1.222], [7.88, 8.737, 7.868]], "Si": [[1.579, 4.706, 5.784], [9.41, 2.879, 5.742], [3.776, 4.977, 0.094], [7.547, 2.883, 0.782], [3.591, 0.716, 5.343], [9.501, 7.828, 0.099], [3.478, 7.859, 2.782]]}}, "structure_relaxed_by_dft": {"cubic_cell_side_angstrom": 10.159, "positions_angstrom": {"Al": [[4.118, 8.593, 7.398], [7.139, 8.971, 1.578], [9.588, 9.008, 7.624], [5.524, 6.396, 2.387], [6.879, 7.437, 7.152], [6.806, 6.082, 10.033], [6.01, 9.129, 4.559], [4.319, 9.486, 10.147], [4.504, 3.604, 5.499], [2.18, 7.369, 8.942], [8.721, 9.823, 4.587], [9.343, 1.956, 8.679], [0.804, 1.081, 3.659], [7.054, 4.847, 5.282], [2.603, 4.611, 2.686], [0.544, 2.887, 1.145], [4.443, 5.517, 7.53], [9.55, 6.841, 5.54], [5.9, 3.548, 3.264], [0.558, 8.126, 3.02]], "La": [[3.907, 1.402, 2.106], [9.098, 5.431, 2.123], [6.653, 0.673, 7.591], [2.326, 1.272, 8.348]], "O": [[6.517, 5.227, 3.386], [3.108, 4.528, 6.346], [7.826, 6.43, 5.974], [1.688, 4.696, 4.171], [6.101, 6.432, 8.392], [5.571, 8.285, 6.205], [6.267, 3.153, 4.916], [7.801, 1.936, 9.623], [0.565, 2.554, 9.568], [5.211, 9.401, 8.563], [10.081, 0.459, 8.07], [5.499, 5.01, 6.204], [1.372, 1.72, 2.137], [0.972, 4.471, 1.756], [0.345, 7.97, 8.875], [8.585, 9.112, 0.524], [4.126, 1.984, 6.277], [2.867, 8.98, 8.989], [4.748, 0.233, 4.322], [5.034, 7.888, 3.443], [6.321, 2.59, 1.851], [0.313, 7.526, 1.368], [5.742, 9.882, 1.059], [3.181, 9.806, 6.495], [8.964, 2.901, 1.622], [4.191, 4.348, 8.825], [6.841, 7.19, 1.453], [7.389, 4.44, 0.346], [9.694, 6.932, 3.81], [8.621, 2.491, 7.134], [7.278, 0.025, 5.551], [3.594, 6.182, 2.618], [3.473, 8.735, 1.448], [10.1, 9.724, 3.406], [2.347, 1.129, 4.453], [8.704, 4.138, 4.999], [5.144, 5.703, 0.7], [9.595, 1.549, 4.771], [2.593, 6.083, 10.015], [4.125, 3.56, 3.646], [3.648, 1.034, 10.084], [0.704, 5.962, 6.3], [7.435, 9.167, 3.369], [0.777, 3.304, 6.227], [3.395, 6.976, 7.587], [2.181, 8.181, 3.64], [8.624, 6.518, 9.963], [9.635, 8.635, 5.884], [3.373, 3.836, 1.19], [7.89, 8.695, 7.884]], "Si": [[1.583, 4.702, 5.761], [9.411, 2.889, 5.755], [3.774, 4.979, 0.092], [7.557, 2.9, 0.781], [3.6, 0.717, 5.359], [9.492, 7.848, 0.096], [3.479, 7.837, 2.79]]}}, "run_times": ["a learned potential's quench at 7 K/ps in LAMMPS, 4 melts to a run, 4 runs (400 atoms): 3,576 to 4,185 s each on 4 vCPUs (AMD EPYC).", "a learned potential's quench of 6 small cells in LAMMPS (81 atoms): 307 s on 4 vCPUs (AMD EPYC).", "r²SCAN relaxation, 6 runs (81 atoms): 26 to 65 s each on 16 vCPUs (AMD EPYC, Intel Xeon).", "r²SCAN single point, 6 runs (81 atoms): 6 to 24 s each on 16 vCPUs (AMD EPYC, Intel Xeon).", "HSE06 single point, 6 runs (81 atoms): 13 to 32 s each on 16 vCPUs (AMD EPYC, Intel Xeon)."]}